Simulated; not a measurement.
{"material": "P3₁21 Se(10-10) on Cmcm BaPdS₂(010)", "family": "junctions of semiconductors and insulators", "design": {"substrate": "BaPdS2", "film": "Se", "fit": 1}, "method": "One abrupt interface between two stoichiometric slabs in vacuum, at 0 K, with the film strained to the substrate. Indices are on the axes of each space group's standard setting. Each crystal was relaxed beforehand in r²SCAN+rVV10 in VASP. The learned potential PET-MAD ranked its faces and endings, and with D3 chose the arrangement, and but for magnetic metals and some other magnets set the film's thinning and inner displacements and each slab's far face, which DFT holds as they are. r²SCAN+rVV10 in our DFT code (PAW, 480 eV, dipole correction) relaxed up to 6 Å on each side of the interface, and the same atoms of each slab alone, for up to three pairs of endings. The values are those of the pair with the highest work of separation less the cost of its two cuts, which is the potential's less what the bare slabs gain in DFT. Band edges are those of the unstrained bulk crystals in HSE06, plus any spin–orbit shift from r²SCAN in VASP, lined up by the atoms' potentials in each slab's middle, and followed to the interface along any field there.", "check_against_measurements": {"summary": "The valence offsets were compared with published measurements on 103 pairs, whatever face was measured, and the conduction offsets on 40, many of them derived from measured gaps. They were 0.91 and 0.93 eV off (root mean square). Half of the valence offsets were within 0.38 eV, but 19 missed by over 1 eV, and the worst by 3.9 eV. Sorted afterwards, those with a face that is said to be made neutral by a partly filled plane, or with a warning of a field, did no better than predicting no change, and those with a gap of over 6 eV were about 1.2 eV off. The work and the dipole are unchecked. About a fifth of the library was added after this comparison: most of its magnets, ordered alloys and semimetals, every crystal of over 24 atoms, and those with Pr, Nd or a noble gas.", "properties": {"valence offset": {"bar": "missed, with a mean error in a change of 0.92 eV, against a bar of 0.35 and 1.76 for predicting no change", "least_change_taken_as_resolved": "0.95 eV"}, "conduction offset": {"bar": "missed, with a mean error in a change of 0.70 eV, against a bar of 0.35 and 1.42 for predicting no change", "least_change_taken_as_resolved": "0.95 eV"}}}, "warnings": ["Nothing tests how far the two crystals would react in time, or whether this interface could be grown. Other faces, endings or oxygen contents can give very different values."], "caution": "Some of these results are doubtful; see the notes after them.", "substrate": {"formula": "BaPdS2", "space_group": "Cmcm", "lattice_lengths_A": [6.777, 10.667, 5.605], "face": "(010)", "cells_in_the_ending": 1, "outer_planes_before_relaxing": "Ba, S₂ at 0.6 Å, Pd₂ at 1.6 Å, S₂ at 2.6 Å", "on_the_relaxed_bare_face": "each element's outermost atom lies at a depth of 0.0 Å for Ba, 0.4 Å for S and 1.4 Å for Pd", "hse06_gap_eV": 1.2, "r2scan_rvv10_gap_without_spin_orbit_coupling_eV": 0.33, "spin_orbit_coupling_included": true, "bare_ionisation_energy_eV": 4.15, "bare_electron_affinity_eV": 2.95}, "film": {"formula": "Se", "space_group": "P3_121", "lattice_lengths_A": [4.312, 4.312, 5.031], "face": "(10-10)", "cells_in_the_ending": 1, "outer_planes_before_relaxing": "Se, Se at 0.9 Å, Se at 1.7 Å", "note": "The lattice lengths are the unstrained crystal's, and the bare levels the strained film's.", "hse06_gap_eV": 1.57, "r2scan_rvv10_gap_without_spin_orbit_coupling_eV": 1.09, "spin_orbit_coupling_included": true, "bare_ionisation_energy_eV": 5.53, "bare_electron_affinity_eV": 3.95}, "fit": "5 cells of Se(10-10) on 3 of BaPdS₂(010), with [1-21-3] along [100], in 114.0 Å² and 210 atoms; the film is strained by +5.0% and +0.1% in the plane and −2.9% along its normal", "values": {"valence_offset_eV": -0.14, "conduction_offset_eV": 0.23, "work_of_separation_J_per_m2": 0.43, "shortest_distance_across_A": 2.95, "interface_dipole_eV": 1.23, "alignment": "between types I and II, as the two valence edges are nearly level"}, "standard_errors": {}, "definitions": {"valence_offset_eV": "The film's valence edge less the substrate's.", "conduction_offset_eV": "The film's conduction edge less the substrate's.", "work_of_separation_J_per_m2": "The energy to part the interface into two relaxed slabs, with the film still strained.", "shortest_distance_across_A": "The shortest distance between an atom of the substrate and one of the film.", "interface_dipole_eV": "How far joining raises the film's levels against the substrate's, from where a common vacuum level puts them."}, "search": ["the learned potential PET-MAD, with D3's dispersion, relaxed 32 placings, and has a work of separation of 0.51 J/m² for this one", "BaPdS₂ ends, before relaxing and in one cell of its face, in Ba, S₂ at 0.6 Å, Pd₂ at 1.6 Å, S₂ at 2.6 Å", "Se ends, before relaxing and in one cell of its face, in Se, Se at 0.9 Å, Se at 1.7 Å", "Se is chiral, and the search may have laid it in either hand"], "other_endings": [], "bonding": "shortest distance across 2.95 Å (Se–S, the film's atom first); contacts within 1.17 times their covalent radii and 0.7 Å of both atoms' shortest: Se–Ba 6.1 per nm² at 3.43–3.88 Å", "structure": {"cell_A": [[0.0, 6.777, 0.0], [-16.814, 0.0, 0.0], [0.0, 0.0, 60.48]], "symbols": "Ba S S Pd Pd S S Ba Ba S S Pd Pd S S Ba Ba S S Pd Pd S S Ba Ba S S Pd Pd S S Ba Ba S S Pd Pd S S Ba Ba S S Pd Pd S S Ba Ba S S Pd Pd S S Ba Ba S S Pd Pd S S Ba Ba S S Pd Pd S S Ba Ba S S Pd Pd S S Ba Ba S S Pd Pd S S Ba Ba S S Pd Pd S S Ba Ba S S Pd Pd S S Ba Ba S S Pd Pd S S Ba Ba S S Pd Pd S S Ba Se Se Se Se Se Se Se Se Se Se Se Se Se Se Se Se Se Se Se Se Se Se Se Se Se Se Se Se Se Se Se Se Se Se Se Se Se Se Se Se Se Se Se Se Se Se Se Se Se Se Se Se Se Se Se Se Se Se Se Se Se Se Se Se Se Se Se Se Se Se Se Se Se Se Se Se Se Se Se Se Se Se Se Se Se Se Se Se Se Se", "substrate_atoms": 120, "positions_from_the_learned_potential_A": [[-9.81, 3.39, 6.96], [-7.01, 1.62, 7.29], [-7.01, 5.17, 7.29], [-8.4, 0.01, 8.34], [-11.21, 0.01, 8.34], [-9.81, 5.17, 9.41], [-9.81, 1.62, 9.41], [-7.0, 3.39, 9.99], [-9.81, 0.0, 12.12], [-7.01, 5.0, 12.69], [-7.01, 1.78, 12.69], [-8.41, 3.39, 13.72], [-11.21, 3.39, 13.72], [-9.81, 1.78, 14.75], [-9.81, 5.0, 14.75], [-7.01, 0.0, 15.33], [-9.81, 3.39, 17.45], [-7.01, 1.61, 18.03], [-7.01, 5.17, 18.03], [-8.41, 0.0, 19.05], [-11.21, 0.0, 19.05], [-9.81, 5.17, 20.08], [-9.81, 1.61, 20.08], [-7.01, 3.39, 20.66], [-9.81, 0.0, 22.78], [-7.01, 5.0, 23.36], [-7.01, 1.78, 23.36], [-8.41, 3.39, 24.39], [-11.21, 3.39, 24.39], [-9.81, 1.78, 25.42], [-9.81, 5.0, 25.42], [-7.01, 0.0, 25.99], [-9.81, 3.41, 28.14], [-6.98, 1.69, 28.69], [-7.03, 5.21, 28.67], [-8.4, 0.08, 29.72], [-11.2, 0.03, 29.72], [-9.77, 5.26, 30.76], [-9.83, 1.66, 30.75], [-7.0, 3.53, 31.28], [-4.21, 3.39, 6.96], [-1.4, 1.62, 7.29], [-1.4, 5.17, 7.29], [-2.8, 0.01, 8.34], [-5.61, 0.01, 8.34], [-4.2, 5.17, 9.41], [-4.2, 1.62, 9.41], [-1.4, 3.39, 9.99], [-4.2, 0.0, 12.12], [-1.4, 5.0, 12.69], [-1.4, 1.78, 12.69], [-2.8, 3.39, 13.72], [-5.6, 3.39, 13.72], [-4.2, 1.78, 14.75], [-4.2, 5.0, 14.75], [-1.4, 0.0, 15.33], [-4.2, 3.39, 17.45], [-1.4, 1.61, 18.03], [-1.4, 5.17, 18.03], [-2.8, 0.0, 19.05], [-5.6, 0.0, 19.05], [-4.2, 5.17, 20.08], [-4.2, 1.61, 20.08], [-1.4, 3.39, 20.66], [-4.2, 0.0, 22.78], [-1.4, 5.0, 23.36], [-1.4, 1.78, 23.36], [-2.8, 3.39, 24.39], [-5.6, 3.39, 24.39], [-4.2, 1.78, 25.42], [-4.2, 5.0, 25.42], [-1.4, 0.0, 25.99], [-4.21, 3.37, 28.11], [-1.37, 1.54, 28.67], [-1.4, 5.05, 28.64], [-2.79, 6.7, 29.67], [-5.59, 0.03, 29.7], [-4.24, 5.15, 30.72], [-4.12, 1.55, 30.71], [-1.42, 3.31, 31.26], [-15.42, 3.39, 6.96], [-12.61, 1.62, 7.29], [-12.61, 5.17, 7.29], [-14.01, 0.01, 8.34], [-0.0, 0.01, 8.34], [-15.41, 5.17, 9.41], [-15.41, 1.62, 9.41], [-12.61, 3.39, 9.99], [-15.41, 0.0, 12.12], [-12.61, 5.0, 12.69], [-12.61, 1.78, 12.69], [-14.01, 3.39, 13.72], [0.0, 3.39, 13.72], [-15.41, 1.78, 14.75], [-15.41, 5.0, 14.75], [-12.61, 0.0, 15.33], [-15.41, 3.39, 17.45], [-12.61, 1.61, 18.03], [-12.61, 5.17, 18.03], [-14.01, 0.0, 19.05], [0.0, 0.0, 19.05], [-15.41, 5.17, 20.08], [-15.41, 1.61, 20.08], [-12.61, 3.39, 20.66], [-15.41, 0.0, 22.78], [-12.61, 5.0, 23.36], [-12.61, 1.78, 23.36], [-14.01, 3.39, 24.39], [0.0, 3.39, 24.39], [-15.41, 1.78, 25.42], [-15.41, 5.0, 25.42], [-12.61, 0.0, 25.99], [-15.4, 3.38, 28.13], [-12.66, 1.61, 28.69], [-12.56, 5.11, 28.71], [-14.01, 6.71, 29.73], [-16.81, 6.67, 29.69], [-15.39, 5.1, 30.8], [-15.46, 1.5, 30.69], [-12.63, 3.34, 31.32], [-3.17, 1.16, 53.52], [-0.99, 1.67, 52.77], [-0.98, 3.91, 51.88], [-1.52, 6.63, 49.81], [-2.68, 3.03, 49.0], [-16.08, 2.58, 48.16], [-3.19, 1.21, 46.2], [-1.0, 1.67, 45.37], [-0.95, 3.93, 44.54], [-1.51, 6.64, 42.58], [-2.68, 3.03, 41.75], [-16.08, 2.58, 40.91], [-3.19, 1.21, 38.95], [-0.98, 1.68, 38.14], [-0.97, 3.95, 37.33], [-1.5, 0.07, 35.2], [-2.87, 3.34, 34.36], [-15.75, 2.57, 33.54], [-6.53, 3.87, 53.52], [-4.36, 4.38, 52.77], [-4.34, 6.62, 51.88], [-4.88, 2.56, 49.81], [-6.04, 5.74, 49.0], [-2.63, 5.29, 48.16], [-6.55, 3.93, 46.2], [-4.36, 4.39, 45.37], [-4.31, 6.64, 44.54], [-4.87, 2.57, 42.58], [-6.04, 5.74, 41.75], [-2.63, 5.29, 40.91], [-6.55, 3.93, 38.95], [-4.35, 4.38, 38.08], [-4.31, 6.64, 37.3], [-5.06, 2.67, 35.2], [-6.22, 5.7, 34.35], [-2.77, 5.62, 33.54], [-13.26, 2.51, 53.52], [-11.08, 3.02, 52.77], [-11.07, 5.26, 51.88], [-11.6, 1.21, 49.81], [-12.77, 4.39, 49.0], [-9.36, 3.93, 48.16], [-13.28, 2.57, 46.2], [-11.09, 3.03, 45.37], [-11.04, 5.29, 44.54], [-11.6, 1.21, 42.58], [-12.77, 4.39, 41.75], [-9.36, 3.93, 40.91], [-13.28, 2.57, 38.95], [-11.07, 3.01, 38.1], [-11.06, 5.29, 37.35], [-11.72, 1.25, 35.24], [-12.9, 4.51, 34.58], [-9.45, 3.75, 33.64], [-9.9, 6.58, 53.52], [-7.72, 0.31, 52.77], [-7.7, 2.55, 51.88], [-8.24, 5.28, 49.81], [-9.4, 1.67, 49.0], [-5.99, 1.22, 48.16], [-9.92, 6.64, 46.2], [-7.72, 0.32, 45.37], [-7.67, 2.58, 44.54], [-8.24, 5.28, 42.58], [-9.4, 1.67, 41.75], [-5.99, 1.22, 40.91], [-9.92, 6.64, 38.95], [-7.69, 0.27, 38.1], [-7.68, 2.55, 37.33], [-8.38, 5.21, 35.27], [-9.46, 1.53, 34.55], [-6.24, 1.25, 33.69], [-16.62, 5.22, 53.52], [-14.44, 5.74, 52.77], [-14.43, 1.2, 51.88], [-14.97, 3.92, 49.81], [-16.13, 0.32, 49.0], [-12.72, 6.64, 48.16], [-16.64, 5.28, 46.2], [-14.45, 5.74, 45.37], [-14.4, 1.22, 44.54], [-14.96, 3.93, 42.58], [-16.13, 0.32, 41.75], [-12.72, 6.64, 40.91], [-16.64, 5.28, 38.95], [-14.44, 5.75, 38.11], [-14.44, 1.25, 37.33], [-15.11, 4.06, 35.35], [-16.1, 0.34, 34.4], [-12.8, 6.67, 33.59]], "relaxed_positions_A": [[-9.81, 3.39, 6.96], [-7.01, 1.62, 7.29], [-7.01, 5.17, 7.29], [-8.4, 0.01, 8.34], [-11.21, 0.01, 8.34], [-9.81, 5.17, 9.41], [-9.81, 1.62, 9.41], [-7.0, 3.39, 9.99], [-9.81, 0.0, 12.12], [-7.01, 5.0, 12.69], [-7.01, 1.78, 12.69], [-8.41, 3.39, 13.72], [-11.21, 3.39, 13.72], [-9.81, 1.78, 14.75], [-9.81, 5.0, 14.75], [-7.01, 0.0, 15.33], [-9.81, 3.39, 17.45], [-7.01, 1.61, 18.03], [-7.01, 5.17, 18.03], [-8.41, 0.0, 19.05], [-11.21, 0.0, 19.05], [-9.81, 5.17, 20.08], [-9.81, 1.61, 20.08], [-7.01, 3.39, 20.66], [-9.81, 0.0, 22.78], [-7.01, 5.0, 23.36], [-7.01, 1.78, 23.36], [-8.41, 3.39, 24.39], [-11.21, 3.39, 24.39], [-9.81, 1.78, 25.42], [-9.81, 5.0, 25.42], [-7.01, 0.0, 25.99], [-9.79, 3.41, 28.14], [-6.97, 1.68, 28.71], [-7.03, 5.23, 28.7], [-8.39, 0.09, 29.76], [-11.2, 0.03, 29.75], [-9.76, 5.26, 30.78], [-9.83, 1.67, 30.76], [-6.96, 3.52, 31.25], [-4.21, 3.39, 6.96], [-1.4, 1.62, 7.29], [-1.4, 5.17, 7.29], [-2.8, 0.01, 8.34], [-5.61, 0.01, 8.34], [-4.2, 5.17, 9.41], [-4.2, 1.62, 9.41], [-1.4, 3.39, 9.99], [-4.2, 0.0, 12.12], [-1.4, 5.0, 12.69], [-1.4, 1.78, 12.69], [-2.8, 3.39, 13.72], [-5.6, 3.39, 13.72], [-4.2, 1.78, 14.75], [-4.2, 5.0, 14.75], [-1.4, 0.0, 15.33], [-4.2, 3.39, 17.45], [-1.4, 1.61, 18.03], [-1.4, 5.17, 18.03], [-2.8, 0.0, 19.05], [-5.6, 0.0, 19.05], [-4.2, 5.17, 20.08], [-4.2, 1.61, 20.08], [-1.4, 3.39, 20.66], [-4.2, 0.0, 22.78], [-1.4, 5.0, 23.36], [-1.4, 1.78, 23.36], [-2.8, 3.39, 24.39], [-5.6, 3.39, 24.39], [-4.2, 1.78, 25.42], [-4.2, 5.0, 25.42], [-1.4, 0.0, 25.99], [-4.2, 3.37, 28.11], [-1.35, 1.52, 28.7], [-1.4, 5.05, 28.64], [-2.78, 6.7, 29.67], [-5.58, 0.04, 29.73], [-4.24, 5.16, 30.74], [-4.1, 1.56, 30.72], [-1.42, 3.33, 31.23], [-15.42, 3.39, 6.96], [-12.61, 1.62, 7.29], [-12.61, 5.17, 7.29], [-14.01, 0.01, 8.34], [-0.0, 0.01, 8.34], [-15.41, 5.17, 9.41], [-15.41, 1.62, 9.41], [-12.61, 3.39, 9.99], [-15.41, 0.0, 12.12], [-12.61, 5.0, 12.69], [-12.61, 1.78, 12.69], [-14.01, 3.39, 13.72], [0.0, 3.39, 13.72], [-15.41, 1.78, 14.75], [-15.41, 5.0, 14.75], [-12.61, 0.0, 15.33], [-15.41, 3.39, 17.45], [-12.61, 1.61, 18.03], [-12.61, 5.17, 18.03], [-14.01, 0.0, 19.05], [0.0, 0.0, 19.05], [-15.41, 5.17, 20.08], [-15.41, 1.61, 20.08], [-12.61, 3.39, 20.66], [-15.41, 0.0, 22.78], [-12.61, 5.0, 23.36], [-12.61, 1.78, 23.36], [-14.01, 3.39, 24.39], [0.0, 3.39, 24.39], [-15.41, 1.78, 25.42], [-15.41, 5.0, 25.42], [-12.61, 0.0, 25.99], [-15.39, 3.39, 28.13], [-12.66, 1.6, 28.71], [-12.56, 5.14, 28.73], [-14.0, 6.71, 29.77], [-16.81, 6.65, 29.72], [-15.37, 5.09, 30.82], [-15.47, 1.5, 30.69], [-12.59, 3.36, 31.27], [-3.2, 1.22, 53.4], [-1.03, 1.73, 52.65], [-1.01, 3.97, 51.76], [-1.55, 6.69, 49.69], [-2.71, 3.09, 48.88], [-16.11, 2.64, 48.04], [-3.22, 1.28, 46.09], [-1.03, 1.74, 45.25], [-0.98, 3.99, 44.42], [-1.54, 6.7, 42.46], [-2.71, 3.09, 41.63], [-16.11, 2.64, 40.79], [-3.22, 1.28, 38.84], [-1.0, 1.74, 38.05], [-1.01, 3.99, 37.2], [-1.53, 0.08, 35.18], [-2.86, 3.31, 34.36], [-15.71, 2.48, 33.47], [-6.57, 3.93, 53.4], [-4.39, 4.44, 52.65], [-4.37, 6.68, 51.76], [-4.91, 2.63, 49.69], [-6.07, 5.8, 48.88], [-2.66, 5.35, 48.04], [-6.59, 3.99, 46.09], [-4.39, 4.45, 45.25], [-4.34, 6.7, 44.42], [-4.9, 2.63, 42.46], [-6.07, 5.8, 41.63], [-2.66, 5.35, 40.79], [-6.59, 3.99, 38.84], [-4.37, 4.43, 37.99], [-4.36, 6.7, 37.19], [-5.1, 2.64, 35.18], [-6.2, 5.64, 34.41], [-2.84, 5.58, 33.54], [-13.29, 2.57, 53.4], [-11.11, 3.09, 52.65], [-11.1, 5.33, 51.76], [-11.64, 1.27, 49.69], [-12.8, 4.45, 48.88], [-9.39, 3.99, 48.04], [-13.31, 2.63, 46.09], [-11.12, 3.09, 45.25], [-11.07, 5.35, 44.42], [-11.63, 1.28, 42.46], [-12.8, 4.45, 41.63], [-9.39, 3.99, 40.79], [-13.31, 2.63, 38.84], [-11.09, 3.05, 38.02], [-11.1, 5.33, 37.23], [-11.74, 1.23, 35.28], [-12.89, 4.45, 34.57], [-9.43, 3.73, 33.62], [-9.93, 6.64, 53.4], [-7.75, 0.38, 52.65], [-7.74, 2.62, 51.76], [-8.27, 5.34, 49.69], [-9.44, 1.74, 48.88], [-6.02, 1.28, 48.04], [-9.95, 6.7, 46.09], [-7.75, 0.38, 45.25], [-7.71, 2.64, 44.42], [-8.27, 5.34, 42.46], [-9.44, 1.74, 41.63], [-6.02, 1.28, 40.79], [-9.95, 6.7, 38.84], [-7.72, 0.33, 38.02], [-7.73, 2.6, 37.22], [-8.39, 5.2, 35.26], [-9.48, 1.51, 34.59], [-6.21, 1.18, 33.68], [-16.65, 5.29, 53.4], [-14.48, 5.8, 52.65], [-14.46, 1.26, 51.76], [-15.0, 3.98, 49.69], [-16.16, 0.38, 48.88], [-12.75, 6.7, 48.04], [-16.67, 5.34, 46.09], [-14.48, 5.8, 45.25], [-14.43, 1.28, 44.42], [-14.99, 3.99, 42.46], [-16.16, 0.38, 41.63], [-12.75, 6.7, 40.79], [-16.67, 5.34, 38.84], [-14.46, 5.8, 38.03], [-14.49, 1.3, 37.21], [-15.12, 4.01, 35.33], [-16.1, 0.31, 34.43], [-12.83, 6.65, 33.62]], "largest_force_eV_per_A": 0.026}, "notes_on_the_results": {"warnings": ["The slab of BaPdS₂ carries a field, by which its levels are put 0.13 eV higher at the interface than in its middle. The values are less sure for that.", "The joined cell has next to no gap in r²SCAN, so the offsets depend on how the states there are filled."]}, "run_times": ["structure search with the learned potential PET-MAD and D3 (210 atoms): 209 s on 16 vCPUs (AMD EPYC).", "r²SCAN+rVV10 potentials and edges of a bulk crystal in our DFT code, 2 runs (3 to 8 atoms): 9 to 14 s each on 16 vCPUs (Intel Xeon).", "HSE06 band edges of a bulk crystal in our DFT code, 2 runs (3 to 8 atoms): 12 s each on 16 vCPUs (AMD EPYC).", "r²SCAN+rVV10 relaxation of a slab in our DFT code, 3 runs (90 to 210 atoms): 302 to 2,538 s each on 16 vCPUs (AMD EPYC, Intel Xeon).", "r²SCAN+rVV10 single point of a slab in our DFT code, 3 runs (90 to 210 atoms): 85 to 959 s each on 16 vCPUs (AMD EPYC, Intel Xeon)."]}